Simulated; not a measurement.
{"title": "Ordered monolayers of R–SO₃H (R = phenyl) on bare GaN(10-10)", "method": "Plane-wave PAW DFT in VASP 6.6.1, at 0 K with no vibrations. rev-vdW-DF2 relaxed the structures, and r²SCAN+rVV10, optB88-vdW and BEEF-vdW are single points on those. The three vdW-DFs use VASP's recommended PAW datasets at 500 eV, and r²SCAN+rVV10 harder ones at 600 eV. The single points have real-space projectors, a dipole correction and on a metal a finer mesh of k-points than the relaxations. Smearing is Gaussian, of 0.15 eV on a metal and otherwise 0.03, and energies are extrapolated to none. At each density, rigid molecules with extended chains were packed from random starts, the learned potential PET-MAD-S with D3 relaxed and varied the best of those, and DFT relaxed the lowest few. The free molecule is the lowest of up to four conformers, with its chain extended. A second search on the potential began from the lowest arrangements of the heads and their protons that it had found with ethyl tails.", "known_errors": "This kind of calculation missed our marks against measured monolayers, each of which was compared at its measured density, or else at the one with the lowest energy per molecule. For 33 layers the change of work function was off by 0.5 to 0.6 eV (69 to 87%, by the functional), mostly too negative, which is about as poor as guessing one value. Only 8 of those were measured from a clean face, and there rev-vdW-DF2 was off by 0.4 eV (56%). The tilts of 22 were off by 23° (109%), mostly too large. The thicknesses of 13 were off by 18%, and the densities of 18 by 19%, both mostly too small. The energies are unchecked. A second, harder search of 55 random layers found a packing over 0.1 eV lower for 3 of them, by up to 0.3 eV (16%). It moved their changes of work function, which depend strongly on the packing, by about 0.14 eV (12%) on average, and by up to 1.6 eV. Finer k-points moved 16 layers' energies by at most 0.02 eV (0.3% on average). The layer is a perfect crystal with at most three molecules in its cell, on a flat face. So small a cell can space the heads unevenly, which overstates a layer's crowding. A real layer has disordered chains, domains and pinholes, and may rebuild the face, as thiolates do on Cu, Ag and Au by binding adatoms. The search started from the stated form of the head, with acidic protons free to move, so another form may be lower. No barrier to forming the layer, or to its falling apart, was calculated. The energies leave out the entropy that a gas loses on binding, and any solvent, so they don't by themselves say which density forms. ", "face": {"name": "bare GaN(10-10)", "made": "The slab was cut from the bulk crystal, with 4 bilayers and a bare, relaxed back. The lowest 2 are held. It keeps the lattice constants of r²SCAN+rVV10, and was relaxed again in each layer's own cell."}, "molecule": {"formula": "C₆H₆O₃S", "smiles": "OS(=O)(=O)c1ccccc1", "R": "phenyl"}, "equation": "R–SO₃H → RSO₃* + H*", "notation": "* marks what is on the face, and a negative energy is downhill from the clean face and the gas. The H* is on one of the face's anions. A tilt is from the face's normal, and the thickness runs from the clean face's highest atom to each molecule's highest, both other than H, and is averaged over the cell's molecules. The change of work function is that of the vacuum level over the face, against that under the slab. It leaves out band bending.", "layers": [{"molecules_per_nm²": 4.06, "area_per_molecule_Å²": 24.7, "molecules_in_the_cell": 2, "k_points": "2×3", "energy_of_the_equation_per_molecule_eV": {"rev-vdW-DF2": -3.65, "r²SCAN+rVV10": -3.99, "optB88-vdW": -3.96, "BEEF-vdW": -3.41}, "energy_per_area_in_rev-vdW-DF2_eV_per_nm²": -14.8, "change_of_work_function_eV": {"rev-vdW-DF2": -1.21, "r²SCAN+rVV10": -1.16, "optB88-vdW": -1.21, "BEEF-vdW": -1.07}, "tilt_of_each_tail_degrees": [25, 18], "thickness_Å": 6.8, "each_molecule's_bonds_to_the_face_Å": ["O–Ga 1.89", "O–Ga 1.97, O–Ga 1.99"], "packings_relaxed_with_the_potential": 476, "DFT's_other_packings_above_it_eV_per_molecule": [0.04, 0.08]}, {"molecules_per_nm²": 3.04, "area_per_molecule_Å²": 32.9, "molecules_in_the_cell": 1, "k_points": "3×3", "energy_of_the_equation_per_molecule_eV": {"rev-vdW-DF2": -3.98, "r²SCAN+rVV10": -4.38, "optB88-vdW": -4.27, "BEEF-vdW": -3.67}, "energy_per_area_in_rev-vdW-DF2_eV_per_nm²": -12.1, "change_of_work_function_eV": {"rev-vdW-DF2": -1.23, "r²SCAN+rVV10": -1.19, "optB88-vdW": -1.23, "BEEF-vdW": -1.12}, "tilt_of_each_tail_degrees": [53], "thickness_Å": 5.9, "each_molecule's_bonds_to_the_face_Å": ["O–Ga 1.97, O–Ga 2.02"], "packings_relaxed_with_the_potential": 229, "DFT's_other_packings_above_it_eV_per_molecule": [0.0, 0.21]}, {"molecules_per_nm²": 2.43, "area_per_molecule_Å²": 41.1, "molecules_in_the_cell": 2, "k_points": "1×3", "energy_of_the_equation_per_molecule_eV": {"rev-vdW-DF2": -3.98, "r²SCAN+rVV10": -4.36, "optB88-vdW": -4.26, "BEEF-vdW": -3.68}, "energy_per_area_in_rev-vdW-DF2_eV_per_nm²": -9.7, "change_of_work_function_eV": {"rev-vdW-DF2": -0.61, "r²SCAN+rVV10": -0.56, "optB88-vdW": -0.6, "BEEF-vdW": -0.52}, "tilt_of_each_tail_degrees": [53, 70], "thickness_Å": 5.0, "each_molecule's_bonds_to_the_face_Å": ["O–Ga 1.99, O–Ga 2.01", "O–Ga 1.95, O–Ga 2.10"], "packings_relaxed_with_the_potential": 480, "DFT's_other_packings_above_it_eV_per_molecule": [0.04, 0.09]}], "between_the_densities": {"molecules_per_nm²_with_the_lowest_energy_per_molecule": {"rev-vdW-DF2": 3.04, "r²SCAN+rVV10": 3.04, "optB88-vdW": 3.04, "BEEF-vdW": 2.43}, "one_density_is_within_0.05_eV_of_the_lowest_in_every_method": true, "energy_of_each_added_molecule_eV": {"from 2.43 to 3.04 per nm²": {"rev-vdW-DF2": -4.0, "r²SCAN+rVV10": -4.4, "optB88-vdW": -4.3, "BEEF-vdW": -3.6}, "from 3.04 to 4.06 per nm²": {"rev-vdW-DF2": -2.7, "r²SCAN+rVV10": -2.8, "optB88-vdW": -3.0, "BEEF-vdW": -2.6}}, "note": "An added molecule's energy is a small difference between two layers, which magnifies their errors several times."}, "structure_of_one_layer": {"molecules_per_nm²": 4.06, "cell_Å": [[-8.053, 1.516, 0.0], [-0.323, -6.063, 0.0], [0.0, 0.0, 36.0]], "atoms_Å": ["Ga -1.47 -0.62 1.25 held", "N -2.65 -5.10 1.00 held", "Ga -1.55 -3.80 1.80 held", "N -2.48 -2.09 1.88 held", "Ga -0.33 -6.04 3.78 held", "N -1.26 -4.34 3.73 held", "Ga -8.21 -1.52 4.62 held", "N -1.09 -1.32 4.65 held", "Ga -6.98 -3.79 6.52", "N -7.91 -2.07 6.51", "Ga -1.56 -3.80 7.43", "N -2.49 -2.08 7.44", "Ga -8.01 1.53 9.32", "N -1.27 -4.36 9.32", "Ga -0.14 -3.06 10.20", "N -3.88 -2.84 10.16", "Ga -7.06 -3.65 1.25 held", "N -7.91 -2.07 1.00 held", "Ga -6.81 -0.77 1.80 held", "N -7.74 0.94 1.88 held", "Ga -5.59 -3.01 3.78 held", "N -6.52 -1.31 3.73 held", "Ga -5.42 -0.00 4.62 held", "N -6.68 -4.35 4.65 held", "Ga -4.19 -2.26 6.51", "N -5.13 -0.55 6.49", "Ga -6.82 -0.75 7.44", "N -7.77 0.96 7.43", "Ga -5.63 -3.04 9.31", "N -6.51 -1.30 9.31", "Ga -5.47 0.13 10.12", "N -1.07 -1.35 10.17", "Ga -4.27 -2.13 1.25 held", "N -5.12 -0.56 1.00 held", "Ga -4.02 0.75 1.80 held", "N -5.27 -3.61 1.88 held", "Ga -2.80 -1.50 3.78 held", "N -3.73 0.21 3.73 held", "Ga -2.95 -4.55 4.62 held", "N -3.88 -2.83 4.65 held", "Ga -1.40 -0.75 6.51", "N -2.65 -5.10 6.49", "Ga -4.36 -5.29 7.40", "N -5.27 -3.57 7.42", "Ga -2.79 -1.50 9.28", "N -3.72 0.19 9.26", "Ga -2.99 -4.54 10.13", "N -6.68 -4.32 10.14", "O -8.05 -1.83 12.07", "S -7.51 -2.91 13.02", "O -8.24 -4.16 12.88", "O -6.06 -2.97 12.99", "C -7.98 -2.21 14.60", "C -8.47 -0.91 14.72", "C -8.84 -0.44 15.99", "C -8.69 -1.26 17.12", "C -8.17 -2.55 16.98", "C -7.82 -3.04 15.72", "H -8.58 -0.27 13.85", "H -9.24 0.57 16.09", "H -8.98 -0.89 18.10", "H -8.05 -3.20 17.86", "H -7.42 -4.05 15.60", "O -2.82 -1.37 12.68", "S -3.57 -0.12 12.65", "O -2.79 1.01 12.03", "O -4.90 -0.28 11.99", "C -3.90 0.40 14.30", "C -3.39 1.60 14.79", "C -3.67 1.93 16.12", "C -4.44 1.08 16.91", "C -4.96 -0.12 16.39", "C -4.68 -0.47 15.07", "H -2.80 2.26 14.16", "H -3.27 2.86 16.53", "H -4.66 1.35 17.95", "H -5.58 -0.77 17.00", "H -5.08 -1.39 14.63", "H -4.04 -2.58 11.15", "H -1.21 -1.08 11.15"]}, "run_times": ["rev-vdW-DF2 relaxation of a molecule in VASP, with the learned potential PET-MAD-S choosing the steps (16 atoms): 421 s on 32 vCPUs (Intel Xeon).", "single points of a molecule in VASP, in rev-vdW-DF2, optB88-vdW, BEEF-vdW (16 atoms): 269 s on 32 vCPUs (AMD EPYC).", "single points of a molecule in VASP, in r²SCAN+rVV10 (16 atoms): 225 s on 32 vCPUs (AMD EPYC).", "search over packings with the learned potential PET-MAD-S and D3, 12 runs (72 to 112 atoms): 379 to 1,227 s each on 32 vCPUs (AMD EPYC, Intel Xeon).", "rev-vdW-DF2 relaxation in VASP, with the learned potential PET-MAD-S choosing the steps, 9 runs (80 to 112 atoms): 374 to 1,274 s each on 32 vCPUs (AMD EPYC, Intel Xeon).", "rev-vdW-DF2 relaxation in VASP, with the learned potential PET-MAD-S choosing the steps, 9 runs (32 to 48 atoms): 377 to 629 s each on 16 vCPUs (AMD EPYC).", "single points in VASP, in rev-vdW-DF2, optB88-vdW, BEEF-vdW, 3 runs (80 to 112 atoms): 872 to 1,317 s each on 32 vCPUs (AMD EPYC, Intel Xeon).", "single points in VASP, in r²SCAN+rVV10, 6 runs (32 to 112 atoms): 1,098 to 5,382 s each on 32 vCPUs (AMD EPYC, Intel Xeon).", "single points in VASP, in rev-vdW-DF2, with spin, 2 runs (80 to 112 atoms): 449 to 1,191 s each on 32 vCPUs (AMD EPYC, Intel Xeon).", "single points in VASP, in rev-vdW-DF2, optB88-vdW, BEEF-vdW, 3 runs (32 to 48 atoms): 539 to 1,157 s each on 16 vCPUs (AMD EPYC, Intel Xeon).", "search over packings with the learned potential PET-MAD-S and D3, 6 runs (44 to 48 atoms): 156 to 291 s each on 16 vCPUs (AMD EPYC, Intel Xeon).", "single points in VASP, in rev-vdW-DF2, with spin (48 atoms): 461 s on 16 vCPUs (AMD EPYC)."]}